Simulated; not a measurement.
{"formula": "Ra3Cm2MoO9", "space_group": "P-3m1", "property": "effective masses", "method": {"name": "r²SCAN without spin–orbit coupling or phonons, as the bare bands' conductivity masses, averaged over each edge's carriers at 300 K", "program": "The DFT code and BoltzTraP2 26.3.1"}, "notes": ["A carrier's mass is the harmonic mean over directions.", "The distance to the next band is the least at one k-point, among the states within 0.1 eV of the edge.", "The moments are held in their order, which a real crystal may have lost at 300 K. Another order, even of nearly the same energy, can halve or double a heavy mass.", "In reality an actinide's 5f bands are much changed by spin–orbit coupling and by correlation, which are left out, so the figures for any edge that is made of them are only a rough guide.", "The remaining notes are on the crystal's structure and ground state.", "Nearly all the compounds of Cm and Ra from which the hull is built are copies of like elements' compounds, so a missing competing phase is likelier than usual.", "The gap in r²SCAN is typically 20 to 30% too narrow, by our tests.", "With spin–orbit coupling a gap in r²SCAN is usually too narrow, so it needn't be nearer the real one than the gap without.", "r²SCAN can choose the wrong magnetic order, or give one to a crystal that really has none."], "caution": "Some of these results are doubtful; see the notes after them.", "values": {"electron_mass_mₑ": 1.4, "electron_masses_by_direction_mₑ": {"in the ab plane": 1.2, "along c": 2.3}, "electron_density_of_states_mass_mₑ": 3.6, "effective_density_of_conduction_states_at_300_K_per_cm3": 1.7e+20, "conduction_bottom_at": "L", "distance_to_the_next_conduction_band_of_its_spin_eV": 0.11, "hole_mass_mₑ": 5.8, "hole_masses_by_direction_mₑ": {"in the ab plane": 5.9, "along c": 5.6}, "hole_density_of_states_mass_mₑ": 14, "effective_density_of_valence_states_at_300_K_per_cm3": 1.3e+21, "valence_top_at": "Γ", "distance_to_the_next_valence_band_of_its_spin_eV": 0.0}, "structure": {"cell": {"a": 6.201, "c": 7.566}, "sites": [["Ra", "1a", 0, 0, 0], ["Ra", "2d", "1/3", "2/3", 0.3241], ["Cm", "2d", "1/3", "2/3", 0.8257], ["Mo", "1b", 0, 0, 0.5], ["O", "3e", 0.5, 0, 0], ["O", "6i", 0.1477, 0.8523, 0.6462]], "relaxed_in": "r²SCAN", "starting_structure": "a guess, made by putting other elements into another crystal's structure, with its cell estimated from like compounds, by learned potentials and a fit to DFT's volumes"}, "ground_state": {"method": "r²SCAN", "program": "dft", "energy_above_hull_meV_per_atom": 0, "magnetic_order": "antiferromagnetic"}, "notes_on_the_results": {"notes": ["Two bands of one spin meet at the valence top, to within 5 meV.", "The gap of these bands, 1.29 eV, is well under HSE06's, 2.52, so their edges may be other states than the real ones, or have other shapes."], "on_the_method": {"known_error": "We have no test on magnets or on bands as narrow as its holes', whose masses depend strongly on the functional, and whose real carriers often hop as small polarons."}}, "run_times": {"this_property": ["r²SCAN single point with band energies, 5 runs (15 atoms, 144 k-points, spin-polarised): from 30 s (bands at 38 k-points) to 1.7 min (bands at 320 k-points) on 16 vCPUs (AMD EPYC), summing to 5.9 min.", "BoltzTraP2, band interpolation and Boltzmann transport (15 atoms, 14 bands, 490 irreducible k-points): 6 s on 4 vCPUs (AMD EPYC).", "Together these used 95 vCPU-minutes."]}}